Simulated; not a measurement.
{"material": "P6₃/mmc Mo₂GaC(10-10) on I-42d CdSnAs₂(101)", "family": "metals on semiconductors and insulators", "design": {"substrate": "CdSnAs2", "film": "Mo2GaC", "fit": 1}, "method": "One abrupt interface between two stoichiometric slabs in vacuum, at 0 K, with the film strained to the substrate. Indices are on the axes of each space group's standard setting. Each crystal was relaxed beforehand in r²SCAN+rVV10 in VASP. The learned potential PET-MAD ranked its faces and endings, and with D3 chose the arrangement, and but for magnetic metals and some other magnets set the film's thinning and inner displacements and each slab's far face, which DFT holds as they are. r²SCAN+rVV10 in our DFT code (PAW, 480 eV, dipole correction) relaxed up to 6 Å on each side of the interface, and the same atoms of each slab alone, for up to three pairs of endings. The values are those of the pair with the highest work of separation less the cost of its two cuts, which is the potential's less what the bare slabs gain in DFT. Band edges are those of the unstrained bulk crystals in HSE06, plus any spin–orbit shift from r²SCAN in VASP, lined up by the atoms' potentials in each slab's middle, and followed to the interface along any field there.", "check_against_measurements": {"summary": "The barriers were compared with published measurements on 249 pairs, whatever face was measured and with a pair's two barriers related by its measured gap, and were 0.45 eV off for electrons and 0.53 for holes (root mean square), with the largest misses on wide gaps. Their differences between two substrates under one metal beat predicting none, though for electrons only narrowly without the gaps of over 5 eV, but those between two metals on one substrate didn't: they were 0.44 eV off against 0.38, though 70% of those measured at 0.2 eV or more had the right sign. The works were compared with those of 62 pairs, mostly from liquid drops on ceramics or glass and then raised by 28% (the median by which the solid metals' calculated surface energies exceed their liquids' measured surface tensions), and were 0.76 J/m² too high on average, most of all on nitrides, SiC and diamond, and their differences were worse than predicting none (1.04 against 0.54 J/m²). The dipole is unchecked. Where two metals' barriers were calculated to differ by 0.65 eV or more, the measured difference was typically a third of that, so a ranking of metals is the calculation's, and may not hold in real contacts. The 25 electron barriers that were calculated at 0.6 eV or less, with 1.5 eV or more for holes, were 0.5 eV too low on average. About a fifth of the library was added after this comparison: most of its magnets, ordered alloys and semimetals, every crystal of over 24 atoms, and those with Pr, Nd or a noble gas. Eleven electron barriers with those metals, seven of them Cr's, were then 0.77 eV off, or 0.43 without Cr on BN, which was 2.2 eV too low. Three more were stopped unfinished.", "properties": {"electron barrier": {"bar": "missed, with an error in a change of substrate of 0.63 eV, against a bar of 0.40 and 1.31 for predicting no change", "least_change_taken_as_resolved": "0.65 eV"}, "hole barrier": {"bar": "missed, with an error in a change of substrate of 0.80 eV, against a bar of 0.40 and 1.71 for predicting no change", "least_change_taken_as_resolved": "0.8 eV"}}, "failed": {"a barrier's change between two metals on one substrate": "an error of 0.44 eV, against a bar of 0.40 and 0.38 for predicting no change", "work of separation": "an error in a change of 1.04 J/m², against a bar of 0.45 and 0.54 for predicting no change"}}, "known_limit": "Against measurements of liquid metals on crystals with a gap, this method's works of separation did worse than predicting no change. They are those of ideal, clean faces, and can be many times the measured ones, above all on diamond, SiC and nitrides. Our DFT code often warns that a k-mesh, which is shifted off Γ, lacks the crystal's symmetry. For 107 bulk crystals with that warning, the HSE06 gaps were within 0.1 eV of VASP's. Its effect on the slabs is untested.", "warnings": ["Nothing tests how far the two crystals would react in time, or whether this interface could be grown. Other faces, endings or oxygen contents can give very different values."], "caution": "Some of these results are doubtful; see the notes after them.", "substrate": {"formula": "CdSnAs2", "space_group": "I-42d", "lattice_lengths_A": [6.121, 6.121, 11.989], "face": "(101)", "cells_in_the_ending": 2, "outer_planes_before_relaxing": "Cd, As at 0.7 Å, Cd at 1.4 Å, As₂ at 2.1 Å", "on_the_relaxed_bare_face": "each element's outermost atom lies at a depth of 0.0 Å for As, 0.6 Å for Cd and 2.2 Å for Sn", "hse06_gap_eV": 0.19, "r2scan_rvv10_gap_without_spin_orbit_coupling_eV": 0.05, "spin_orbit_coupling_included": true, "bare_ionisation_energy_eV": 4.95, "bare_electron_affinity_eV": 4.75}, "film": {"formula": "Mo2GaC", "space_group": "P6_3/mmc", "lattice_lengths_A": [3.046, 3.046, 13.104], "face": "(10-10)", "cells_in_the_ending": 1, "outer_planes_before_relaxing": "Ga, Mo₂ at 0.9 Å, C₂ at 1.8 Å, Mo₂Ga at 2.6 Å", "on_the_relaxed_bare_face": "each element's outermost atom lies at a depth of 0.0 Å for Ga, 0.9 Å for Mo and 1.4 Å for C", "note": "The lattice lengths are the unstrained crystal's, and the bare levels the strained film's.", "bare_work_function_eV": 4.25}, "fit": "2 cells of Mo₂GaC(10-10) on 2 of CdSnAs₂(101), with [1-210] along [010], in 82.4 Å² and 160 atoms; the film is strained by +2.7% and +0.5% in the plane and −1.4% along its normal", "values": {"electron_barrier_eV": -0.08, "hole_barrier_eV": 0.27, "work_of_separation_J_per_m2": 1.27, "shortest_distance_across_A": 2.57, "interface_dipole_eV": -0.43}, "standard_errors": {"electron_barrier_eV": 0.2, "hole_barrier_eV": 0.2, "interface_dipole_eV": 0.2}, "definitions": {"electron_barrier_eV": "The substrate's conduction edge less the Fermi level.", "hole_barrier_eV": "The Fermi level less the substrate's valence edge.", "work_of_separation_J_per_m2": "The energy to part the interface into two relaxed slabs, with the film still strained.", "shortest_distance_across_A": "The shortest distance between an atom of the substrate and one of the film.", "interface_dipole_eV": "How far joining raises the film's levels against the substrate's, from where a common vacuum level puts them.", "standard_errors": "Rough allowances for tied endings, a field in a slab, charge in r²SCAN's bands or a semimetal's gap on the k-mesh. They aren't statistical, and leave out the method's own error."}, "search": ["the learned potential PET-MAD, with D3's dispersion, relaxed 32 placings, and has a work of separation of 1.39 J/m² for this one", "CdSnAs₂(101) is made neutral by a partly filled outer plane, and ends, before relaxing and in 2 cells of its face, in Cd, As at 0.7 Å, Cd at 1.4 Å, As₂ at 2.1 Å", "Mo₂GaC ends, before relaxing and in one cell of its face, in Ga, Mo₂ at 0.9 Å, C₂ at 1.8 Å, Mo₂Ga at 2.6 Å"], "other_endings": [], "bonding": "shortest distance across 2.57 Å (C–Cd, the film's atom first); contacts within 1.17 times their covalent radii and 0.7 Å of both atoms' shortest: C–Cd 1.2 per nm² at 2.57 Å, Mo–As 4.9 per nm² at 2.60–2.74 Å, Ga–As 3.6 per nm² at 2.62–2.66 Å, Ga–Sn 1.2 per nm² at 2.83 Å, Mo–Sn 1.2 per nm² at 2.88 Å, Mo–Cd 2.4 per nm² at 2.97–3.23 Å", "structure": {"cell_A": [[6.121, 0.0, 0.0], [0.0, 13.461, 0.0], [0.0, 0.0, 56.0]], "symbols": "Cd As Cd As As Sn Sn As As Sn Sn As As Cd Cd As As Cd Cd As As Sn Sn As As Sn Sn As As Cd Cd As As Cd Cd As As Sn Sn As As Sn Sn As As Cd Cd As As Cd Cd As As Sn Sn As As Sn Sn As As Cd Cd As As Cd Cd As As Sn Sn As As Sn Sn As As Cd As Cd Ga Mo Mo C C Mo Mo Ga Mo Mo Ga C C Mo Mo Ga Mo Mo Ga C C Mo Mo Ga Mo Mo Ga C C Mo Mo Ga Mo Mo Ga C C Mo Mo Ga Ga Mo Mo C C Mo Mo Ga Mo Mo Ga C C Mo Mo Ga Mo Mo Ga C C Mo Mo Ga Mo Mo Ga C C Mo Mo Ga Mo Mo Ga C C Mo Mo Ga", "substrate_atoms": 80, "positions_from_the_learned_potential_A": [[3.02, 6.88, 8.15], [1.15, 8.46, 7.6], [2.56, 10.24, 8.91], [1.32, 12.56, 9.05], [4.82, 5.41, 9.19], [2.73, 0.87, 10.31], [0.04, 7.61, 9.8], [4.59, 9.66, 10.5], [1.47, 3.1, 10.2], [6.07, 11.71, 11.13], [3.1, 4.95, 11.15], [4.67, 0.35, 11.9], [1.56, 6.99, 11.86], [0.12, 2.46, 12.44], [3.04, 9.05, 12.55], [1.49, 11.1, 13.19], [4.59, 4.36, 13.22], [3.06, 13.12, 13.88], [0.0, 6.39, 13.88], [1.53, 1.7, 14.59], [4.59, 8.43, 14.59], [3.06, 3.72, 15.24], [0.0, 10.45, 15.24], [4.62, 12.48, 15.93], [1.56, 5.75, 15.93], [0.0, 1.05, 16.61], [3.06, 7.78, 16.61], [4.59, 3.07, 17.26], [1.53, 9.8, 17.26], [0.0, 5.11, 17.97], [3.06, 11.84, 17.97], [1.5, 0.41, 18.65], [4.56, 7.14, 18.65], [3.06, 2.44, 19.33], [0.0, 9.17, 19.33], [1.53, 4.48, 20.04], [4.59, 11.22, 20.04], [3.06, 6.5, 20.7], [0.0, 13.23, 20.7], [4.62, 1.8, 21.38], [1.56, 8.53, 21.38], [0.0, 3.83, 22.06], [3.06, 10.56, 22.06], [4.59, 5.85, 22.72], [1.53, 12.58, 22.72], [0.0, 7.89, 23.42], [3.06, 1.16, 23.42], [1.5, 3.19, 24.1], [4.56, 9.93, 24.1], [3.06, 5.22, 24.78], [0.0, 11.96, 24.78], [1.53, 7.27, 25.49], [4.59, 0.54, 25.49], [3.06, 9.29, 26.15], [0.0, 2.56, 26.15], [4.62, 4.59, 26.83], [1.56, 11.32, 26.83], [0.0, 6.62, 27.51], [3.06, 13.35, 27.51], [4.59, 8.63, 28.17], [1.53, 1.9, 28.17], [0.0, 10.68, 28.87], [3.06, 3.95, 28.87], [1.54, 6.02, 29.56], [4.58, 12.71, 29.58], [3.2, 7.95, 30.35], [0.09, 1.22, 30.28], [1.61, 9.98, 30.82], [4.62, 3.27, 30.77], [3.06, 12.0, 31.6], [6.03, 5.34, 31.49], [4.64, 7.33, 32.59], [1.68, 0.66, 32.38], [0.3, 9.4, 33.02], [3.36, 2.69, 32.98], [4.71, 11.31, 33.53], [1.41, 4.44, 33.48], [0.48, 13.02, 34.48], [4.38, 0.92, 36.07], [5.85, 2.6, 34.36], [5.9, 0.92, 48.4], [4.36, 2.9, 47.34], [4.36, 12.41, 47.35], [5.89, 11.03, 46.95], [5.89, 4.28, 46.95], [4.36, 5.36, 45.98], [4.36, 9.95, 45.98], [4.36, 0.93, 45.64], [2.83, 3.13, 44.99], [2.83, 12.18, 44.99], [2.84, 7.66, 45.44], [4.36, 10.89, 44.22], [4.36, 4.41, 44.22], [5.89, 5.56, 43.3], [5.89, 9.74, 43.3], [5.89, 0.93, 43.26], [4.36, 3.09, 42.47], [4.36, 12.22, 42.47], [4.36, 7.66, 42.49], [5.89, 11.02, 41.61], [5.89, 4.29, 41.61], [4.36, 5.49, 40.75], [4.36, 9.82, 40.75], [4.36, 0.93, 40.73], [2.83, 3.06, 39.89], [2.82, 12.24, 39.88], [2.83, 7.66, 40.02], [4.37, 11.07, 39.0], [4.37, 4.22, 39.0], [5.86, 5.5, 38.16], [5.88, 9.82, 38.14], [6.05, 0.92, 38.12], [4.36, 3.19, 37.21], [4.35, 12.14, 37.22], [4.21, 7.68, 37.5], [2.79, 11.06, 36.25], [2.84, 4.25, 36.3], [4.36, 5.58, 35.75], [4.33, 9.82, 35.7], [2.92, 7.67, 34.78], [2.84, 0.92, 48.4], [1.3, 2.9, 47.34], [1.3, 12.41, 47.35], [2.83, 11.03, 46.95], [2.83, 4.28, 46.95], [1.3, 5.36, 45.98], [1.3, 9.95, 45.98], [1.29, 0.93, 45.64], [5.89, 3.13, 44.99], [5.89, 12.18, 44.99], [5.9, 7.66, 45.44], [1.3, 10.89, 44.22], [1.3, 4.41, 44.22], [2.83, 5.56, 43.3], [2.83, 9.74, 43.3], [2.83, 0.93, 43.26], [1.3, 3.09, 42.47], [1.3, 12.22, 42.47], [1.3, 7.66, 42.49], [2.83, 11.02, 41.61], [2.83, 4.29, 41.61], [1.3, 5.49, 40.75], [1.3, 9.82, 40.75], [1.3, 0.93, 40.73], [5.89, 3.06, 39.9], [5.89, 12.24, 39.88], [5.88, 7.66, 39.94], [1.28, 11.05, 39.0], [1.28, 4.26, 39.0], [2.86, 5.46, 38.19], [2.84, 9.87, 38.18], [2.6, 0.92, 38.11], [1.3, 3.23, 37.28], [1.3, 12.08, 37.23], [1.43, 7.68, 37.54], [5.9, 11.01, 36.29], [5.92, 4.33, 36.3], [1.37, 5.63, 35.77], [1.29, 9.68, 35.69], [5.87, 7.63, 35.42]], "relaxed_positions_A": [[3.02, 6.88, 8.15], [1.15, 8.46, 7.6], [2.56, 10.24, 8.91], [1.32, 12.56, 9.05], [4.82, 5.41, 9.19], [2.73, 0.87, 10.31], [0.04, 7.61, 9.8], [4.59, 9.66, 10.5], [1.47, 3.1, 10.2], [6.07, 11.71, 11.13], [3.1, 4.95, 11.15], [4.67, 0.35, 11.9], [1.56, 6.99, 11.86], [0.12, 2.46, 12.44], [3.04, 9.05, 12.55], [1.49, 11.1, 13.19], [4.59, 4.36, 13.22], [3.06, 13.12, 13.88], [0.0, 6.39, 13.88], [1.53, 1.7, 14.59], [4.59, 8.43, 14.59], [3.06, 3.72, 15.24], [0.0, 10.45, 15.24], [4.62, 12.48, 15.93], [1.56, 5.75, 15.93], [0.0, 1.05, 16.61], [3.06, 7.78, 16.61], [4.59, 3.07, 17.26], [1.53, 9.8, 17.26], [0.0, 5.11, 17.97], [3.06, 11.84, 17.97], [1.5, 0.41, 18.65], [4.56, 7.14, 18.65], [3.06, 2.44, 19.33], [0.0, 9.17, 19.33], [1.53, 4.48, 20.04], [4.59, 11.22, 20.04], [3.06, 6.5, 20.7], [0.0, 13.23, 20.7], [4.62, 1.8, 21.38], [1.56, 8.53, 21.38], [0.0, 3.83, 22.06], [3.06, 10.56, 22.06], [4.59, 5.85, 22.72], [1.53, 12.58, 22.72], [0.0, 7.89, 23.42], [3.06, 1.16, 23.42], [1.5, 3.19, 24.1], [4.56, 9.93, 24.1], [3.06, 5.22, 24.78], [0.0, 11.96, 24.78], [1.53, 7.27, 25.49], [4.59, 0.54, 25.49], [3.06, 9.29, 26.15], [0.0, 2.56, 26.15], [4.62, 4.59, 26.83], [1.56, 11.32, 26.83], [0.0, 6.62, 27.51], [3.06, 13.35, 27.51], [4.59, 8.63, 28.17], [1.53, 1.9, 28.17], [0.0, 10.68, 28.87], [3.06, 3.95, 28.87], [1.54, 6.0, 29.55], [4.6, 12.73, 29.57], [3.17, 7.96, 30.31], [0.09, 1.26, 30.31], [1.64, 10.03, 30.82], [4.61, 3.29, 30.8], [3.1, 12.04, 31.61], [6.05, 5.34, 31.51], [4.7, 7.39, 32.48], [1.67, 0.67, 32.4], [0.33, 9.58, 33.03], [3.34, 2.68, 33.02], [4.65, 11.34, 33.62], [1.4, 4.44, 33.52], [0.55, 12.96, 34.53], [4.21, 0.86, 36.01], [5.8, 2.63, 34.45], [5.85, 0.89, 48.47], [4.31, 2.87, 47.41], [4.32, 12.39, 47.41], [5.84, 11.0, 47.01], [5.84, 4.25, 47.01], [4.31, 5.33, 46.05], [4.31, 9.92, 46.04], [4.31, 0.9, 45.7], [2.78, 3.1, 45.06], [2.78, 12.15, 45.06], [2.79, 7.63, 45.51], [4.31, 10.87, 44.28], [4.31, 4.39, 44.28], [5.84, 5.54, 43.36], [5.84, 9.72, 43.36], [5.84, 0.9, 43.32], [4.31, 3.07, 42.53], [4.32, 12.19, 42.54], [4.31, 7.63, 42.55], [5.84, 10.99, 41.67], [5.84, 4.26, 41.67], [4.31, 5.46, 40.82], [4.32, 9.8, 40.81], [4.31, 0.9, 40.8], [2.79, 2.98, 39.97], [2.78, 12.26, 39.96], [2.79, 7.63, 39.96], [4.31, 11.07, 39.08], [4.32, 4.15, 39.07], [5.84, 5.43, 38.28], [5.85, 9.83, 38.26], [5.96, 0.89, 38.0], [4.32, 3.17, 37.27], [4.3, 12.07, 37.3], [4.3, 7.66, 37.49], [2.74, 10.99, 36.3], [2.79, 4.28, 36.35], [4.32, 5.59, 35.91], [4.28, 9.76, 35.82], [2.89, 7.64, 34.81], [2.79, 0.89, 48.47], [1.25, 2.87, 47.41], [1.25, 12.39, 47.41], [2.78, 11.0, 47.01], [2.78, 4.25, 47.01], [1.25, 5.33, 46.05], [1.25, 9.92, 46.04], [1.25, 0.9, 45.7], [5.84, 3.1, 45.06], [5.84, 12.15, 45.06], [5.85, 7.63, 45.51], [1.25, 10.87, 44.28], [1.25, 4.39, 44.28], [2.78, 5.54, 43.36], [2.78, 9.72, 43.36], [2.78, 0.9, 43.32], [1.25, 3.07, 42.53], [1.26, 12.19, 42.54], [1.25, 7.63, 42.55], [2.78, 10.99, 41.67], [2.78, 4.26, 41.67], [1.25, 5.46, 40.82], [1.26, 9.8, 40.81], [1.25, 0.9, 40.8], [5.85, 2.98, 39.98], [5.84, 12.27, 39.97], [5.84, 7.63, 39.96], [1.24, 11.07, 39.08], [1.25, 4.19, 39.07], [2.8, 5.42, 38.27], [2.78, 9.85, 38.26], [2.6, 0.9, 38.08], [1.26, 3.22, 37.3], [1.25, 12.05, 37.26], [1.27, 7.65, 37.49], [5.86, 10.95, 36.39], [5.87, 4.32, 36.38], [1.3, 5.64, 35.84], [1.23, 9.61, 35.77], [5.79, 7.56, 34.91]], "largest_force_eV_per_A": 0.068}, "notes_on_the_results": {"warnings": ["CdSnAs₂'s bare levels, and so the dipole, are those of its partly filled plane, and may be far from a real surface's. So may the line-up, where the crystals hardly bond.", "r²SCAN inverts CdSnAs₂'s bands, at least with spin–orbit coupling, so its shifts are those of its p and s levels at Γ, which were told apart once beforehand. Its edges are less sure for that.", "The Fermi level has reached r²SCAN's own conduction band, whose carriers hold it back, so the barriers are less sure. The edges are read just behind the relaxed atoms.", "A negative barrier's size isn't reliable, since the edges were corrected after the charge had settled, and the k-mesh misses the band's extremum. It means that there is little or no barrier, and that the other is about the gap.", "The joined cell has rearranged, moving an atom of Cd in CdSnAs₂ by 1.9 Å, and another search could end elsewhere.", "Alone, the slab of CdSnAs₂ has rearranged, moving an atom of Cd by 1.2 Å. Its bare levels are that slab's, and the work is measured against it."]}, "run_times": ["structure search with the learned potential PET-MAD and D3 (160 atoms): 381 s on 16 vCPUs (AMD EPYC).", "r²SCAN+rVV10 potentials and edges of a bulk crystal in our DFT code (8 atoms): 7 s on 16 vCPUs (AMD EPYC).", "HSE06 band edges of a bulk crystal in our DFT code (8 atoms): 13 s on 16 vCPUs (AMD EPYC).", "r²SCAN+rVV10 relaxation of a slab in our DFT code, 3 runs (80 to 160 atoms): 155 to 2,243 s each on 16 vCPUs (AMD EPYC).", "r²SCAN+rVV10 single point of a slab in our DFT code (160 atoms): 408 s on 60 vCPUs (AMD EPYC).", "r²SCAN+rVV10 single point of a slab in our DFT code, 2 runs (80 atoms): 95 to 162 s each on 16 vCPUs (AMD EPYC)."]}